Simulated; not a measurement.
{"material": "Fd-3m LuRh₂(110) on F-43m AlSb(110)", "family": "metals on semiconductors and insulators", "design": {"substrate": "AlSb", "film": "LuRh2", "fit": 1}, "method": "One abrupt interface between two stoichiometric slabs in vacuum, at 0 K, with the film strained to the substrate. Indices are on the axes of each space group's standard setting. Each crystal was relaxed beforehand in r²SCAN+rVV10 in VASP. The learned potential PET-MAD ranked its faces and endings, and with D3 chose the arrangement, and but for magnetic metals and some other magnets set the film's thinning and inner displacements and each slab's far face, which DFT holds as they are. r²SCAN+rVV10 in our DFT code (PAW, 480 eV, dipole correction) relaxed up to 6 Å on each side of the interface, and the same atoms of each slab alone, for up to three pairs of endings. The values are those of the pair with the highest work of separation less the cost of its two cuts, which is the potential's less what the bare slabs gain in DFT. Band edges are those of the unstrained bulk crystals in HSE06, plus any spin–orbit shift from r²SCAN in VASP, lined up by the atoms' potentials in each slab's middle, and followed to the interface along any field there.", "check_against_measurements": {"summary": "The barriers were compared with published measurements on 249 pairs, whatever face was measured and with a pair's two barriers related by its measured gap, and were 0.45 eV off for electrons and 0.53 for holes (root mean square), with the largest misses on wide gaps. Their differences between two substrates under one metal beat predicting none, though for electrons only narrowly without the gaps of over 5 eV, but those between two metals on one substrate didn't: they were 0.44 eV off against 0.38, though 70% of those measured at 0.2 eV or more had the right sign. The works were compared with those of 62 pairs, mostly from liquid drops on ceramics or glass and then raised by 28% (the median by which the solid metals' calculated surface energies exceed their liquids' measured surface tensions), and were 0.76 J/m² too high on average, most of all on nitrides, SiC and diamond, and their differences were worse than predicting none (1.04 against 0.54 J/m²). The dipole is unchecked. Where two metals' barriers were calculated to differ by 0.65 eV or more, the measured difference was typically a third of that, so a ranking of metals is the calculation's, and may not hold in real contacts. The 25 electron barriers that were calculated at 0.6 eV or less, with 1.5 eV or more for holes, were 0.5 eV too low on average. About a fifth of the library was added after this comparison: most of its magnets, ordered alloys and semimetals, every crystal of over 24 atoms, and those with Pr, Nd or a noble gas. Eleven electron barriers with those metals, seven of them Cr's, were then 0.77 eV off, or 0.43 without Cr on BN, which was 2.2 eV too low. Three more were stopped unfinished.", "properties": {"electron barrier": {"bar": "missed, with an error in a change of substrate of 0.63 eV, against a bar of 0.40 and 1.31 for predicting no change", "least_change_taken_as_resolved": "0.65 eV"}, "hole barrier": {"bar": "missed, with an error in a change of substrate of 0.80 eV, against a bar of 0.40 and 1.71 for predicting no change", "least_change_taken_as_resolved": "0.8 eV"}}, "failed": {"a barrier's change between two metals on one substrate": "an error of 0.44 eV, against a bar of 0.40 and 0.38 for predicting no change", "work of separation": "an error in a change of 1.04 J/m², against a bar of 0.45 and 0.54 for predicting no change"}}, "known_limit": "Against measurements of liquid metals on crystals with a gap, this method's works of separation did worse than predicting no change. They are those of ideal, clean faces, and can be many times the measured ones, above all on diamond, SiC and nitrides. Where our DFT code holds a lanthanide's 4f shell in the core, it uses pslibrary's PAW files with an added f projector. That projector was set by agreement with VASP, so a repeat in VASP isn't wholly independent. Our DFT code often warns that a k-mesh, which is shifted off Γ, lacks the crystal's symmetry. For 107 bulk crystals with that warning, the HSE06 gaps were within 0.1 eV of VASP's. Its effect on the slabs is untested.", "warnings": ["The 4f electrons of Lu are held in the core, as for a trivalent atom, by pslibrary's PAW files with an added f projector that was set by agreement with VASP.", "Nothing tests how far the two crystals would react in time, or whether this interface could be grown. Other faces, endings or oxygen contents can give very different values."], "caution": "Some of these results are doubtful; see the notes after them.", "substrate": {"formula": "AlSb", "space_group": "F-43m", "lattice_lengths_A": [6.165, 6.165, 6.165], "face": "(110)", "cells_in_the_ending": 1, "outer_planes_before_relaxing": "AlSb, AlSb at 2.2 Å", "on_the_relaxed_bare_face": "each element's outermost atom lies at a depth of 0.0 Å for Sb and 0.8 Å for Al", "hse06_gap_eV": 1.55, "r2scan_rvv10_gap_without_spin_orbit_coupling_eV": 1.45, "spin_orbit_coupling_included": true, "bare_ionisation_energy_eV": 5.07, "bare_electron_affinity_eV": 3.51}, "film": {"formula": "LuRh2", "space_group": "Fd-3m", "lattice_lengths_A": [7.389, 7.389, 7.389], "face": "(110)", "cells_in_the_ending": 1, "outer_planes_before_relaxing": "Rh₂, Lu₂Rh₂ at 1.3 Å, Rh₂ at 2.6 Å", "on_the_relaxed_bare_face": "each element's outermost atom lies at a depth of 0.0 Å for Rh and 1.0 Å for Lu", "note": "The lattice lengths are the unstrained crystal's, and the bare levels the strained film's.", "bare_work_function_eV": 4.31}, "fit": "2 cells of LuRh₂(110) on 3 of AlSb(110), with [001] along [1-1-2], in 80.6 Å² and 126 atoms; the film is strained by +2.2% and +2.2% in the plane and −1.6% along its normal", "values": {"electron_barrier_eV": 0.97, "hole_barrier_eV": 0.59, "work_of_separation_J_per_m2": 2.82, "shortest_distance_across_A": 2.39, "interface_dipole_eV": -0.17}, "standard_errors": {}, "definitions": {"electron_barrier_eV": "The substrate's conduction edge less the Fermi level.", "hole_barrier_eV": "The Fermi level less the substrate's valence edge.", "work_of_separation_J_per_m2": "The energy to part the interface into two relaxed slabs, with the film still strained.", "shortest_distance_across_A": "The shortest distance between an atom of the substrate and one of the film.", "interface_dipole_eV": "How far joining raises the film's levels against the substrate's, from where a common vacuum level puts them."}, "search": ["the learned potential PET-MAD, with D3's dispersion, relaxed 32 placings of 3 pairs of endings, and has a work of separation of 3.04 J/m² for this one", "AlSb ends, before relaxing and in one cell of its face, in AlSb, AlSb at 2.2 Å", "LuRh₂ ends, before relaxing and in one cell of its face, in Rh₂, Lu₂Rh₂ at 1.3 Å, Rh₂ at 2.6 Å"], "other_endings": ["in the same DFT with LuRh₂ ending in Rh, Lu₂Rh₂ at 1.3 Å, Rh₂ at 2.6 Å (the cut goes through a plane of Rh₂, and leaves it partly filled, with Rh), which ranks 0.44 J/m² behind: electron barrier 0.92 eV, hole barrier 0.63 eV, dipole −0.31 eV and work of separation 2.35 J/m², with a bare work function of 4.12 eV for LuRh₂ and Rh–Al nearest across (its joined cell's furthest atom, of Rh, moved 2.12 Å; less sure, for a rearranged joined cell and the start of a reaction or of mixing)", "in the same DFT with LuRh₂ ending in Lu₂Rh₂, Rh₂ at 1.3 Å, Lu₂Rh₂ at 2.6 Å, which ranks 0.56 J/m² behind: electron barrier 0.88 eV, hole barrier 0.68 eV, dipole −0.64 eV and work of separation 2.27 J/m², with a bare work function of 3.75 eV for LuRh₂ and Rh–Al nearest across (its joined cell's furthest atom, of Al, moved 2.45 Å; less sure, for a rearranged joined cell)"], "bonding": "shortest distance across 2.39 Å (Rh–Al, the film's atom first); contacts within 1.17 times their covalent radii and 0.7 Å of both atoms' shortest: Rh–Al 13.6 per nm² at 2.39–2.61 Å, Rh–Sb 13.6 per nm² at 2.59–2.88 Å, Lu–Al 3.7 per nm² at 2.95–3.12 Å, Lu–Sb 5.0 per nm² at 3.02–3.26 Å", "structure": {"cell_A": [[4.359, 6.165, 0.0], [-8.719, 6.165, 0.0], [0.0, 0.0, 48.0]], "symbols": "Al Sb Al Sb Al Sb Al Sb Al Sb Al Sb Al Sb Al Sb Al Sb Al Sb Al Sb Al Sb Al Sb Al Sb Al Sb Al Sb Al Sb Al Sb Al Sb Al Sb Al Sb Al Sb Al Sb Al Sb Al Sb Al Sb Al Sb Al Sb Al Sb Al Sb Al Sb Al Sb Al Sb Lu Lu Rh Rh Rh Rh Lu Lu Rh Rh Rh Rh Lu Lu Rh Rh Rh Rh Lu Lu Rh Rh Rh Rh Lu Lu Rh Rh Rh Rh Lu Lu Rh Rh Rh Rh Lu Lu Rh Rh Rh Rh Lu Lu Rh Rh Rh Rh Lu Lu Rh Rh Rh Rh Lu Lu Rh Rh Rh Rh", "substrate_atoms": 66, "positions_from_the_learned_potential_A": [[-4.37, 6.65, 7.65], [-2.18, 7.9, 6.84], [-2.18, 9.22, 9.17], [-4.36, 10.77, 9.31], [-4.36, 6.19, 11.46], [-2.18, 7.74, 11.42], [-2.18, 9.25, 13.62], [-4.36, 10.79, 13.62], [-4.36, 6.17, 15.8], [-2.18, 7.71, 15.8], [-2.18, 9.25, 17.98], [-4.36, 10.79, 17.98], [-4.36, 6.17, 20.16], [-2.18, 7.71, 20.16], [-2.18, 9.25, 22.34], [-4.36, 10.79, 22.34], [-4.42, 6.16, 24.51], [-2.21, 7.62, 24.41], [-2.24, 9.36, 26.37], [-4.2, 11.08, 26.85], [-5.18, 4.53, 29.21], [-2.33, 7.76, 28.49], [-0.01, 0.49, 7.65], [-6.54, 7.9, 6.84], [-6.54, 9.22, 9.17], [0.0, 4.61, 9.31], [-0.0, 0.02, 11.46], [-6.54, 7.74, 11.42], [-6.54, 9.25, 13.62], [0.0, 4.62, 13.62], [0.0, 0.0, 15.8], [-6.54, 7.71, 15.8], [-6.54, 9.25, 17.98], [0.0, 4.62, 17.98], [-8.72, 6.17, 20.16], [-6.54, 7.71, 20.16], [2.18, 3.08, 22.34], [0.0, 4.62, 22.34], [-0.01, 0.04, 24.5], [-6.53, 7.75, 24.56], [-6.36, 9.3, 26.75], [0.1, 4.55, 26.64], [-4.31, 11.29, 29.81], [-6.81, 7.34, 28.76], [-0.01, 6.65, 7.65], [-2.18, 1.73, 6.84], [-2.18, 3.06, 9.17], [-4.36, 4.61, 9.31], [-0.0, 6.19, 11.46], [-2.18, 1.57, 11.42], [-2.18, 3.08, 13.62], [-4.36, 4.62, 13.62], [0.0, 6.17, 15.8], [-2.18, 1.54, 15.8], [-2.18, 3.08, 17.98], [-4.36, 4.62, 17.98], [0.0, 6.17, 20.16], [-2.18, 1.54, 20.16], [-2.18, 3.08, 22.34], [-4.36, 4.62, 22.34], [0.01, 6.17, 24.5], [2.17, 7.71, 24.51], [-2.13, 3.11, 26.64], [-4.34, 4.59, 26.68], [0.16, 6.2, 28.68], [-1.88, 1.74, 28.91], [1.69, 6.06, 41.16], [-1.71, 5.87, 41.16], [-4.36, 4.42, 41.08], [-2.19, 2.87, 41.08], [-0.08, 8.18, 40.21], [0.06, 3.75, 40.22], [-2.77, 4.37, 38.7], [-1.6, 1.39, 38.7], [-0.0, 5.96, 38.76], [-2.19, 7.5, 38.76], [-0.02, 3.63, 37.59], [0.01, 8.3, 37.59], [1.62, 5.95, 36.24], [-1.63, 5.98, 36.24], [-4.37, 4.42, 36.24], [-2.19, 2.88, 36.24], [-0.03, 8.22, 35.01], [0.01, 3.63, 34.98], [-2.71, 4.42, 33.78], [-1.62, 1.4, 33.68], [-0.06, 5.9, 33.68], [-2.2, 7.48, 33.66], [0.06, 3.55, 32.37], [0.06, 8.22, 32.46], [1.61, 5.98, 31.25], [-1.71, 5.8, 31.04], [-4.25, 4.43, 31.41], [-2.15, 2.9, 31.22], [-0.12, 8.3, 29.84], [0.12, 4.03, 29.76], [-2.67, 9.14, 41.16], [-6.07, 8.95, 41.16], [-0.0, 1.34, 41.08], [-6.55, 5.96, 41.08], [-4.43, 11.26, 40.21], [-4.3, 6.83, 40.22], [-7.13, 7.45, 38.7], [-5.96, 4.47, 38.7], [-4.36, 9.05, 38.76], [2.17, 4.42, 38.76], [-4.38, 6.71, 37.59], [-4.35, 11.38, 37.59], [-2.74, 9.03, 36.24], [-5.99, 9.06, 36.24], [-0.01, 1.34, 36.24], [-6.55, 5.96, 36.24], [-4.36, 11.39, 34.96], [-4.37, 6.79, 35.01], [-7.14, 7.45, 33.66], [-5.96, 4.46, 33.75], [-4.34, 9.11, 33.7], [2.18, 4.43, 33.73], [-4.47, 6.79, 32.45], [-4.43, 11.39, 32.32], [-2.67, 9.05, 31.26], [-6.03, 9.0, 31.2], [0.04, 1.33, 30.69], [-6.54, 5.78, 30.96], [-4.76, 9.19, 28.67], [-4.31, 6.82, 29.88]], "relaxed_positions_A": [[-4.37, 6.65, 7.65], [-2.18, 7.9, 6.84], [-2.18, 9.22, 9.17], [-4.36, 10.77, 9.31], [-4.36, 6.19, 11.46], [-2.18, 7.74, 11.42], [-2.18, 9.25, 13.62], [-4.36, 10.79, 13.62], [-4.36, 6.17, 15.8], [-2.18, 7.71, 15.8], [-2.18, 9.25, 17.98], [-4.36, 10.79, 17.98], [-4.36, 6.17, 20.16], [-2.18, 7.71, 20.16], [-2.18, 9.25, 22.34], [-4.36, 10.79, 22.34], [-4.42, 6.15, 24.52], [-2.21, 7.6, 24.39], [-2.23, 9.3, 26.37], [-4.21, 11.02, 26.81], [-5.15, 4.57, 29.24], [-2.31, 7.71, 28.5], [-0.01, 0.49, 7.65], [-6.54, 7.9, 6.84], [-6.54, 9.22, 9.17], [0.0, 4.61, 9.31], [-0.0, 0.02, 11.46], [-6.54, 7.74, 11.42], [-6.54, 9.25, 13.62], [0.0, 4.62, 13.62], [0.0, 0.0, 15.8], [-6.54, 7.71, 15.8], [-6.54, 9.25, 17.98], [0.0, 4.62, 17.98], [-8.72, 6.17, 20.16], [-6.54, 7.71, 20.16], [2.18, 3.08, 22.34], [0.0, 4.62, 22.34], [-0.0, 0.05, 24.5], [-6.53, 7.75, 24.56], [-6.34, 9.31, 26.76], [0.11, 4.55, 26.65], [-4.31, 11.37, 29.85], [-6.74, 7.35, 28.81], [-0.01, 6.65, 7.65], [-2.18, 1.73, 6.84], [-2.18, 3.06, 9.17], [-4.36, 4.61, 9.31], [-0.0, 6.19, 11.46], [-2.18, 1.57, 11.42], [-2.18, 3.08, 13.62], [-4.36, 4.62, 13.62], [0.0, 6.17, 15.8], [-2.18, 1.54, 15.8], [-2.18, 3.08, 17.98], [-4.36, 4.62, 17.98], [0.0, 6.17, 20.16], [-2.18, 1.54, 20.16], [-2.18, 3.08, 22.34], [-4.36, 4.62, 22.34], [0.03, 6.16, 24.51], [2.18, 7.72, 24.52], [-2.12, 3.11, 26.68], [-4.36, 4.55, 26.66], [0.16, 6.19, 28.72], [-1.9, 1.73, 28.96], [1.68, 6.07, 41.18], [-1.73, 5.88, 41.18], [-4.38, 4.43, 41.1], [-2.2, 2.89, 41.1], [-0.09, 8.19, 40.23], [0.05, 3.76, 40.23], [-2.78, 4.38, 38.72], [-1.62, 1.4, 38.72], [-0.02, 5.98, 38.78], [-2.2, 7.51, 38.78], [-0.04, 3.64, 37.61], [-0.0, 8.31, 37.61], [1.6, 5.96, 36.26], [-1.64, 5.99, 36.26], [-4.38, 4.44, 36.25], [-2.2, 2.9, 36.26], [-0.04, 8.24, 35.05], [-0.02, 3.65, 35.03], [-2.72, 4.44, 33.8], [-1.61, 1.42, 33.68], [-0.08, 5.92, 33.73], [-2.21, 7.53, 33.69], [0.04, 3.59, 32.46], [0.05, 8.25, 32.53], [1.6, 6.01, 31.28], [-1.73, 5.8, 31.08], [-4.25, 4.43, 31.44], [-2.15, 2.9, 31.27], [-0.13, 8.3, 29.91], [0.15, 4.04, 29.84], [-2.68, 9.15, 41.18], [-6.09, 8.96, 41.18], [-0.02, 1.35, 41.1], [-6.56, 5.97, 41.1], [-4.45, 11.27, 40.23], [-4.31, 6.85, 40.23], [-7.14, 7.46, 38.72], [-5.97, 4.49, 38.72], [-4.38, 9.06, 38.78], [2.16, 4.43, 38.78], [-4.4, 6.72, 37.61], [-4.36, 11.4, 37.61], [-2.76, 9.05, 36.26], [-6.0, 9.08, 36.26], [-0.02, 1.36, 36.25], [-6.56, 5.98, 36.26], [-4.39, 11.4, 35.0], [-4.38, 6.78, 35.06], [-7.15, 7.45, 33.65], [-5.98, 4.47, 33.74], [-4.36, 9.11, 33.73], [2.15, 4.45, 33.77], [-4.45, 6.79, 32.54], [-4.46, 11.38, 32.37], [-2.7, 9.09, 31.23], [-6.06, 9.05, 31.21], [0.07, 1.38, 30.75], [-6.52, 5.83, 31.03], [-4.74, 9.25, 28.73], [-4.26, 6.84, 29.96]], "largest_force_eV_per_A": 0.033}, "notes_on_the_results": {"warnings": ["The joined cell has rearranged, moving an atom of Al in AlSb by 1.8 Å and an atom of Rh in LuRh₂ by 2.4 Å, and another search could end elsewhere.", "The crystals have begun to react or mix, and the values include that. These atoms have lost at least half of their shortest bonds to their own crystal, and are bonded to the other: 1 Rh of LuRh₂ (from Rh to Al)."]}, "run_times": ["structure search with the learned potential PET-MAD and D3 (126 atoms): 339 s on 16 vCPUs (AMD EPYC).", "r²SCAN+rVV10 potentials and edges of a bulk crystal in our DFT code (2 atoms): 8 s on 16 vCPUs (AMD EPYC).", "HSE06 band edges of a bulk crystal in our DFT code (2 atoms): 15 s on 16 vCPUs (AMD EPYC).", "r²SCAN+rVV10 relaxation of a slab in our DFT code, 6 runs (60 to 126 atoms): 222 to 2,164 s each on 16 vCPUs (Intel Xeon).", "r²SCAN+rVV10 single point of a slab in our DFT code, 6 runs (60 to 126 atoms): 245 to 4,662 s each on 16 vCPUs (Intel Xeon).", "r²SCAN+rVV10 relaxation of a slab in our DFT code (66 atoms): 39 s on 16 vCPUs (AMD EPYC).", "r²SCAN+rVV10 single point of a slab in our DFT code (66 atoms): 65 s on 16 vCPUs (AMD EPYC)."]}